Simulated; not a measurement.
{"formula": "GaCmO3", "space_group": "Pnma", "property": "Bader charges", "method": {"name": "r²SCAN, with Bader's analysis of the density", "program": "our DFT code", "known_error": "In our tests on over 100 crystals, our DFT code's and VASP's mean charges of an element differed by 0.01 e in the median, and by about 0.3 e at most, in perchlorates, where our DFT code's match a calculation with all the electrons."}, "notes": ["A Bader charge is not an oxidation state: in a salt it's usually smaller, and in an alloy it also counts how the atoms share the space.", "Our own script averages the atoms' charges, and gives any maximum of the density on a bond between two like atoms of a non-metal or metalloid to those atoms.", "The values leave out spin–orbit coupling.", "The remaining notes are on the crystal's structure and ground state.", "Nearly all the compounds of Cm from which the hull is built are copies of like elements' compounds, so a missing competing phase is likelier than usual.", "The gap in r²SCAN is typically 20 to 30% too narrow, by our tests.", "With spin–orbit coupling a gap in r²SCAN is usually too narrow, so it needn't be nearer the real one than the gap without.", "r²SCAN can choose the wrong magnetic order, or give one to a crystal that really has none."], "values": {"mean_charges_e": {"Ga": 1.99, "Cm": 2.13, "O": -1.37}, "mean_basin_volumes_Å3": {"Ga": 6.8, "Cm": 16.1, "O": 11.6}}, "structure": {"cell": {"a": 5.534, "b": 7.706, "c": 5.403}, "sites": [["Ga", "4a", 0, 0, 0], ["Cm", "4c", 0.0501, 0.25, 0.4876], ["O", "4c", 0.4782, 0.25, 0.5864], ["O", "8d", 0.2079, 0.546, 0.7082]], "relaxed_in": "r²SCAN", "starting_structure": "a guess, made by putting other elements into another crystal's structure, with its cell estimated from like compounds, by learned potentials and a fit to DFT's volumes"}, "ground_state": {"method": "r²SCAN", "program": "our DFT code", "energy_above_hull_meV_per_atom": 15, "magnetic_order": "antiferromagnetic"}, "run_times": {"this_property": ["Our DFT code, r²SCAN single point with Bader charges (20 atoms, 180 k-points, spin-polarised): 72 s on 16 vCPUs (Intel Xeon)."]}}